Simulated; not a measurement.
{"step": "Al(C2H5)F* → Al(C2H5)* + F*", "face": "Ni₂Al₃(10-11)", "method": "r²SCAN+rVV10 single points in two plane-wave PAW programs, our DFT code and VASP 6.6.1 (at 600 eV, mostly on its GW or hard potentials, with real-space projectors and from a rough start in RPBE), on a saddle and the minima on its two sides, as rev-vdW-DF2 made them from a learned potential's path. They share the slab of 90 atoms, the k-mesh and the smearing. Both values are without spin, so that they can be compared. rev-vdW-DF2 found no moment at the saddle, though r²SCAN may have a lower, magnetic state. The minima needn't be the lowest states of the reactants and products, and a star marks what is adsorbed. This tests the programs, and says nothing of the functional's own error.", "bonded": {"before": "Al to 4 Al; F to 1 Al", "top": "Al to 4 Al; F to 1 Al", "after": "Al to 4 Al; F to 1 Al"}, "top_above_the_minimum_before_it_eV": {"our DFT code": 0.204, "VASP": 0.204, "difference": "0.000 eV, 0.0% of their mean size"}, "top_above_the_minimum_after_it_eV": {"our DFT code": 0.017, "VASP": 0.015, "difference": "0.002 eV, of values near zero"}, "run_times": ["r²SCAN+rVV10 single point on a slab in our DFT code, with a search for lower electronic states, 3 runs (99 atoms): 138 to 508 s each on 16 vCPUs (AMD EPYC, Intel Xeon)."]}